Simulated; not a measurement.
{"formula": "LaYMg2Ni8", "space_group": "R3m", "property": "plasma frequency and Fermi velocity", "method": {"name": "r²SCAN", "program": "The DFT code and BoltzTraP2 26.3.1", "known_error": "In our tests on 28 metals, its plasma frequencies missed the measured ones by 13% in the median and were mostly too high, most of all in the magnets Fe and FeSn, at 1.7 and 2.6 times the measured."}, "notes": ["BoltzTraP2 interpolated the bands from 132 irreducible k-points. The sums over the Fermi surface are at 300 K, without spin–orbit coupling. The plasma frequency is Drude's, unscreened. All electrons are taken to have one mean free path λ, which isn't calculated. Correlations that make electrons heavier are left out.", "These are the figures of the magnetic order that is given, and can change much with that order."], "caution": "The crystal's structure or ground state is in some doubt; see the notes after the results.", "structure": {"cell": {"a": 4.954, "c": 24.318}, "sites": [["La", "3a", 0, 0, 0], ["Y", "3a", 0, 0, 0.4992], ["Mg", "3a", 0, 0, 0.1266], ["Mg", "3a", 0, 0, 0.622], ["Ni", "3a", 0, 0, 0.311], ["Ni", "3a", 0, 0, 0.8116], ["Ni", "9b", 0.168, 0.832, 0.3973], ["Ni", "9b", 0.1698, 0.8302, 0.8943]], "relaxed_in": "r²SCAN", "starting_structure": "a guess, made by putting other elements into another crystal's structure, and relaxing or resizing it with learned potentials"}, "values": {"plasma_frequency_eV": 3.04, "rms_fermi_velocity_1e5_m_per_s": 3.05, "resistivity_times_mean_free_path_1e-16_ohm_m2": 17.9, "lowest_plasma_frequency_eV": 2.96, "highest_plasma_frequency_eV": 3.07, "resistivity_times_mean_free_path_along_best_axis_1e-16_ohm_m2": 17.4, "resistivity_times_mean_free_path_along_worst_axis_1e-16_ohm_m2": 18.8, "spin_polarisation_of_current_percent": -18}, "ground_state": {"method": "r²SCAN", "program": "dft", "energy_above_hull_meV_per_atom": 0, "magnetic_order": "ferromagnetic", "kind_of_order_is_decided_in_this_method": false}, "notes_on_the_results": {"notes": ["The plasma frequency is 3.07 eV in the ab plane and 2.96 along c, with a root mean square of 3.04.", "The resistivity times λ is 17.4 × 10⁻¹⁶ Ω m² in the ab plane and 18.8 along c, with a harmonic mean of 17.9.", "The mean plasma frequency is 1.94 eV for the majority spin and 2.34 eV for the minority spin, which add in squares. In these sums the two spins have 0.14 and 0.40 states per eV and atom, with root-mean-square velocities of 3.83 and 2.73 × 10⁵ m/s. With one relaxation time, the current's spin polarisation is 18%, in favour of the minority spin.", "The remaining notes are on the crystal's structure and ground state.", "The magnetic order is undecided, since the lowest states are too close to rank with confidence. DFT often gives a metal weak moments that the real one lacks, so this one's may not be real."]}, "run_times": {"this_property": ["r²SCAN single point with band energies, 3 runs (12 atoms, 500 k-points, spin-polarised): from 31 s (bands at 58 k-points) to 66 s (bands at 320 k-points) on 16 vCPUs (AMD EPYC), summing to 2.4 min.", "BoltzTraP2, band interpolation and Boltzmann transport, 2 runs (12 atoms): 5 s (17 bands, 58 irreducible k-points) and 7 s (18 bands, 132 irreducible k-points) on 4 vCPUs (AMD EPYC).", "Together these used 39 vCPU-minutes."]}}